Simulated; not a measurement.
{"material": "P-62m Pd₂Si(0001) on Fm-3m RbCl(100)", "family": "metals on semiconductors and insulators", "design": {"substrate": "RbCl", "film": "Pd2Si", "fit": 1}, "method": "One abrupt interface between two stoichiometric slabs in vacuum, at 0 K, with the film strained to the substrate. Indices are on the axes of each space group's standard setting. Each crystal was relaxed beforehand in r²SCAN+rVV10 in VASP. The learned potential PET-MAD ranked its faces and endings, and with D3 chose the arrangement, and but for magnetic metals and some other magnets set the film's thinning and inner displacements and each slab's far face, which DFT holds as they are. r²SCAN+rVV10 in our DFT code (PAW, 480 eV, dipole correction) relaxed up to 6 Å on each side of the interface, and the same atoms of each slab alone, for up to three pairs of endings. The values are those of the pair with the highest work of separation less the cost of its two cuts, which is the potential's less what the bare slabs gain in DFT. Band edges are those of the unstrained bulk crystals in HSE06, plus any spin–orbit shift from r²SCAN in VASP, lined up by the atoms' potentials in each slab's middle, and followed to the interface along any field there.", "check_against_measurements": {"summary": "The barriers were compared with published measurements on 249 pairs, whatever face was measured and with a pair's two barriers related by its measured gap, and were 0.45 eV off for electrons and 0.53 for holes (root mean square), with the largest misses on wide gaps. Their differences between two substrates under one metal beat predicting none, though for electrons only narrowly without the gaps of over 5 eV, but those between two metals on one substrate didn't: they were 0.44 eV off against 0.38, though 70% of those measured at 0.2 eV or more had the right sign. The works were compared with those of 62 pairs, mostly from liquid drops on ceramics or glass and then raised by 28% (the median by which the solid metals' calculated surface energies exceed their liquids' measured surface tensions), and were 0.76 J/m² too high on average, most of all on nitrides, SiC and diamond, and their differences were worse than predicting none (1.04 against 0.54 J/m²). The dipole is unchecked. Where two metals' barriers were calculated to differ by 0.65 eV or more, the measured difference was typically a third of that, so a ranking of metals is the calculation's, and may not hold in real contacts. The 25 electron barriers that were calculated at 0.6 eV or less, with 1.5 eV or more for holes, were 0.5 eV too low on average. About a fifth of the library was added after this comparison: most of its magnets, ordered alloys and semimetals, every crystal of over 24 atoms, and those with Pr, Nd or a noble gas. Eleven electron barriers with those metals, seven of them Cr's, were then 0.77 eV off, or 0.43 without Cr on BN, which was 2.2 eV too low. Three more were stopped unfinished.", "properties": {"electron barrier": {"bar": "missed, with an error in a change of substrate of 0.63 eV, against a bar of 0.40 and 1.31 for predicting no change", "least_change_taken_as_resolved": "0.65 eV"}, "hole barrier": {"bar": "missed, with an error in a change of substrate of 0.80 eV, against a bar of 0.40 and 1.71 for predicting no change", "least_change_taken_as_resolved": "0.8 eV"}}, "failed": {"a barrier's change between two metals on one substrate": "an error of 0.44 eV, against a bar of 0.40 and 0.38 for predicting no change", "work of separation": "an error in a change of 1.04 J/m², against a bar of 0.45 and 0.54 for predicting no change"}}, "known_limit": "Against measurements of liquid metals on crystals with a gap, this method's works of separation did worse than predicting no change. They are those of ideal, clean faces, and can be many times the measured ones, above all on diamond, SiC and nitrides. Our DFT code often warns that a k-mesh, which is shifted off Γ, lacks the crystal's symmetry. For 107 bulk crystals with that warning, the HSE06 gaps were within 0.1 eV of VASP's. Its effect on the slabs is untested.", "warnings": ["Nothing tests how far the two crystals would react in time, or whether this interface could be grown. Other faces, endings or oxygen contents can give very different values."], "substrate": {"formula": "RbCl", "space_group": "Fm-3m", "lattice_lengths_A": [6.553, 6.553, 6.553], "face": "(100)", "cells_in_the_ending": 1, "outer_planes_before_relaxing": "RbCl, RbCl at 3.3 Å", "on_the_relaxed_bare_face": "each element's outermost atom lies at a depth of 0.0 Å for Cl and 0.0 Å for Rb", "hse06_gap_eV": 6.29, "r2scan_rvv10_gap_without_spin_orbit_coupling_eV": 5.52, "spin_orbit_coupling_included": true, "bare_ionisation_energy_eV": 6.95, "bare_electron_affinity_eV": 0.66}, "film": {"formula": "Pd2Si", "space_group": "P-62m", "lattice_lengths_A": [6.466, 6.466, 3.492], "face": "(0001)", "cells_in_the_ending": 1, "outer_planes_before_relaxing": "Pd₃Si₂, Pd₃Si at 1.7 Å", "on_the_relaxed_bare_face": "each element's outermost atom lies at a depth of 0.0 Å for Pd and 0.3 Å for Si", "note": "The lattice lengths are the unstrained crystal's, and the bare levels the strained film's.", "bare_work_function_eV": 4.56}, "fit": "3 cells of Pd₂Si(0001) on 5 of RbCl(100), with [1-210] along [001], in 107.4 Å² and 168 atoms; the film is strained by +1.4% and −2.5% in the plane and +1.2% along its normal", "values": {"electron_barrier_eV": 2.4, "hole_barrier_eV": 3.9, "work_of_separation_J_per_m2": 0.43, "shortest_distance_across_A": 2.7, "interface_dipole_eV": 1.5}, "standard_errors": {}, "definitions": {"electron_barrier_eV": "The substrate's conduction edge less the Fermi level.", "hole_barrier_eV": "The Fermi level less the substrate's valence edge.", "work_of_separation_J_per_m2": "The energy to part the interface into two relaxed slabs, with the film still strained.", "shortest_distance_across_A": "The shortest distance between an atom of the substrate and one of the film.", "interface_dipole_eV": "How far joining raises the film's levels against the substrate's, from where a common vacuum level puts them."}, "search": ["the learned potential PET-MAD, with D3's dispersion, relaxed 32 placings of 2 pairs of endings, and has a work of separation of 0.49 J/m² for this one", "RbCl ends, before relaxing and in one cell of its face, in RbCl, RbCl at 3.3 Å", "Pd₂Si ends, before relaxing and in one cell of its face, in Pd₃Si₂, Pd₃Si at 1.7 Å"], "other_endings": ["in the same DFT with Pd₂Si ending in Pd₃Si, Pd₃Si₂ at 1.7 Å, which ranks 0.04 J/m² behind: electron barrier 2.43 eV, hole barrier 3.86 eV, dipole +1.58 eV and work of separation 0.39 J/m², with a bare work function of 4.68 eV for Pd₂Si and Pd–Cl nearest across (its joined cell's furthest atom, of Si, moved 0.31 Å)"], "bonding": "shortest distance across 2.70 Å (Pd–Cl, the film's atom first); contacts within 1.17 times their covalent radii and 0.7 Å of both atoms' shortest: Pd–Cl 2.8 per nm² at 2.70–2.74 Å, Pd–Rb 5.6 per nm² at 3.24–3.60 Å, Si–Rb 2.8 per nm² at 3.58–3.79 Å", "structure": {"cell_A": [[4.634, 4.634, 0.0], [-13.902, 9.268, 0.0], [0.0, 0.0, 44.8]], "symbols": "Rb Cl Rb Cl Rb Cl Rb Cl Rb Cl Rb Cl Rb Cl Rb Cl Rb Cl Rb Cl Rb Cl Rb Cl Rb Cl Rb Cl Rb Cl Rb Cl Rb Cl Rb Cl Rb Cl Rb Cl Rb Cl Rb Cl Rb Cl Rb Cl Rb Cl Rb Cl Rb Cl Rb Cl Rb Cl Rb Cl Pd Pd Pd Si Pd Pd Pd Si Si Pd Pd Pd Si Pd Pd Pd Si Si Pd Pd Pd Si Pd Pd Pd Si Si Pd Pd Pd Si Pd Pd Pd Si Si Pd Pd Pd Si Pd Pd Pd Si Si Pd Pd Pd Si Pd Pd Pd Si Si Pd Pd Pd Si Pd Pd Pd Si Si Pd Pd Pd Si Pd Pd Pd Si Si Pd Pd Pd Si Pd Pd Pd Si Si Pd Pd Pd Si Pd Pd Pd Si Si Pd Pd Pd Si Pd Pd Pd Si Si Pd Pd Pd Si Pd Pd Pd Si Si", "substrate_atoms": 60, "positions_from_the_learned_potential_A": [[-6.95, 11.59, 6.57], [-9.27, 9.27, 6.56], [-9.26, 9.28, 9.82], [-6.95, 11.59, 9.81], [-6.95, 11.58, 13.11], [-9.27, 9.27, 13.11], [-9.27, 9.27, 16.39], [-6.95, 11.58, 16.39], [-6.95, 11.55, 19.65], [-9.28, 9.24, 19.67], [-9.25, 9.26, 22.92], [-6.92, 11.5, 22.9], [-2.32, 6.95, 6.57], [-4.64, 4.64, 6.56], [-4.63, 4.64, 9.82], [-2.31, 6.96, 9.81], [-2.32, 6.95, 13.11], [-4.63, 4.63, 13.11], [-4.63, 4.63, 16.39], [-2.32, 6.95, 16.39], [-2.32, 6.93, 19.64], [-4.63, 4.61, 19.69], [-4.6, 4.64, 22.96], [-2.29, 6.93, 22.88], [-6.95, 6.95, 6.57], [-4.64, 9.27, 6.56], [-4.63, 9.28, 9.82], [-6.95, 6.96, 9.81], [-6.95, 6.95, 13.11], [-4.63, 9.27, 13.11], [-4.63, 9.27, 16.39], [-6.95, 6.95, 16.39], [-6.92, 6.95, 19.69], [-4.61, 9.27, 19.66], [-4.53, 9.32, 22.93], [-6.89, 7.04, 23.08], [2.31, 2.32, 6.57], [-0.0, 0.0, 6.56], [-13.89, 9.28, 9.82], [2.32, 2.32, 9.81], [2.32, 2.32, 13.11], [0.0, 0.0, 13.11], [0.0, 0.0, 16.39], [2.32, 2.32, 16.39], [-11.6, 11.53, 19.68], [4.59, 4.6, 19.68], [-9.3, 13.78, 22.92], [2.15, 2.24, 23.13], [-2.32, 2.32, 6.57], [-0.0, 4.64, 6.56], [0.01, 4.64, 9.82], [-2.31, 2.32, 9.81], [-2.32, 2.32, 13.11], [-0.0, 4.63, 13.11], [-0.0, 4.63, 16.39], [-2.32, 2.32, 16.39], [-2.34, 2.29, 19.67], [-0.01, 4.58, 19.63], [-0.09, 4.57, 22.83], [-2.4, 2.16, 23.06], [-5.25, 6.03, 38.11], [-4.1, 10.15, 38.11], [-2.04, 7.46, 38.1], [-5.85, 8.4, 38.24], [-4.73, 3.86, 36.43], [-7.1, 7.16, 36.44], [-4.22, 7.98, 36.44], [-3.29, 5.8, 36.63], [-6.91, 4.79, 36.63], [-5.19, 5.97, 34.68], [-4.02, 10.24, 34.7], [-2.1, 7.53, 34.69], [-5.86, 8.39, 34.7], [-4.71, 3.85, 32.96], [-7.08, 7.18, 32.96], [-4.22, 8.0, 32.96], [-3.28, 5.81, 32.96], [-6.9, 4.79, 32.96], [-5.2, 5.97, 31.19], [-4.03, 10.25, 31.19], [-2.1, 7.52, 31.19], [-5.85, 8.39, 31.19], [-4.66, 3.86, 29.4], [-7.08, 7.19, 29.5], [-4.23, 8.01, 29.41], [-3.26, 5.82, 29.46], [-6.88, 4.8, 29.54], [-5.39, 6.03, 27.71], [-4.02, 10.3, 27.67], [-2.04, 7.53, 27.74], [-5.87, 8.43, 27.57], [-4.68, 3.96, 26.1], [-7.06, 7.17, 25.7], [-4.15, 7.97, 26.02], [-3.27, 5.82, 26.5], [-6.9, 4.81, 26.19], [0.93, 4.49, 38.11], [-2.55, 3.97, 38.11], [-0.5, 1.28, 38.1], [0.33, 6.85, 38.24], [1.45, 2.31, 36.43], [-0.92, 5.61, 36.44], [-2.67, 1.8, 36.44], [2.89, 4.25, 36.63], [-0.73, 3.24, 36.63], [0.99, 4.42, 34.68], [-2.47, 4.07, 34.7], [-0.56, 1.35, 34.69], [0.32, 6.84, 34.7], [1.47, 2.3, 32.96], [-0.9, 5.64, 32.96], [-2.68, 1.82, 32.96], [2.89, 4.26, 32.96], [-0.72, 3.25, 32.96], [0.98, 4.42, 31.19], [-2.48, 4.07, 31.19], [-0.55, 1.34, 31.19], [0.32, 6.85, 31.19], [1.45, 2.31, 29.46], [-0.87, 5.64, 29.42], [1.95, 6.42, 29.45], [2.91, 4.26, 29.55], [-0.73, 3.25, 29.57], [1.01, 4.42, 27.62], [-2.34, 3.92, 27.7], [-0.54, 1.47, 27.62], [0.43, 6.81, 27.58], [1.55, 2.39, 25.72], [-0.95, 5.65, 25.97], [-2.62, 1.89, 25.7], [2.92, 4.38, 26.17], [-0.63, 3.3, 26.07], [-6.8, 12.21, 38.11], [-10.28, 11.7, 38.11], [-8.22, 9.0, 38.1], [-12.03, 9.94, 38.24], [-6.27, 10.04, 36.43], [-8.64, 13.34, 36.44], [-10.4, 9.52, 36.44], [-9.47, 7.34, 36.63], [-8.46, 10.96, 36.63], [-6.74, 12.15, 34.68], [-10.19, 11.79, 34.7], [-8.28, 9.07, 34.69], [-12.04, 9.93, 34.7], [-6.25, 10.02, 32.96], [-8.62, 13.36, 32.96], [-10.4, 9.54, 32.96], [-9.46, 7.35, 32.96], [-8.44, 10.97, 32.96], [-6.75, 12.15, 31.19], [-10.2, 11.79, 31.19], [-8.28, 9.06, 31.19], [-12.03, 9.94, 31.19], [-6.26, 10.02, 29.41], [-8.61, 13.39, 29.38], [-10.39, 9.57, 29.41], [-9.46, 7.37, 29.55], [-8.44, 10.99, 29.45], [-11.31, 7.56, 27.71], [-10.32, 11.86, 27.72], [-8.25, 8.88, 27.68], [-12.04, 10.06, 27.59], [-6.28, 10.09, 25.91], [-8.64, 13.32, 26.1], [-10.31, 9.58, 26.04], [-9.44, 7.36, 26.11], [-8.42, 10.99, 26.45]], "relaxed_positions_A": [[-6.95, 11.59, 6.57], [-9.27, 9.27, 6.56], [-9.26, 9.28, 9.82], [-6.95, 11.59, 9.81], [-6.95, 11.58, 13.11], [-9.27, 9.27, 13.11], [-9.27, 9.27, 16.39], [-6.95, 11.58, 16.39], [-6.95, 11.56, 19.63], [-9.28, 9.25, 19.65], [-9.28, 9.26, 22.89], [-6.93, 11.5, 22.82], [-2.32, 6.95, 6.57], [-4.64, 4.64, 6.56], [-4.63, 4.64, 9.82], [-2.31, 6.96, 9.81], [-2.32, 6.95, 13.11], [-4.63, 4.63, 13.11], [-4.63, 4.63, 16.39], [-2.32, 6.95, 16.39], [-2.32, 6.94, 19.62], [-4.64, 4.63, 19.65], [-4.63, 4.65, 22.91], [-2.3, 6.94, 22.79], [-6.95, 6.95, 6.57], [-4.64, 9.27, 6.56], [-4.63, 9.28, 9.82], [-6.95, 6.96, 9.81], [-6.95, 6.95, 13.11], [-4.63, 9.27, 13.11], [-4.63, 9.27, 16.39], [-6.95, 6.95, 16.39], [-6.93, 6.96, 19.7], [-4.61, 9.28, 19.65], [-4.54, 9.32, 22.91], [-6.91, 7.04, 23.07], [2.31, 2.32, 6.57], [-0.0, 0.0, 6.56], [-13.89, 9.28, 9.82], [2.32, 2.32, 9.81], [2.32, 2.32, 13.11], [0.0, 0.0, 13.11], [0.0, 0.0, 16.39], [2.32, 2.32, 16.39], [-11.62, 11.53, 19.69], [4.59, 4.6, 19.66], [-9.31, 13.76, 22.9], [2.14, 2.25, 23.08], [-2.32, 2.32, 6.57], [-0.0, 4.64, 6.56], [0.01, 4.64, 9.82], [-2.31, 2.32, 9.81], [-2.32, 2.32, 13.11], [0.0, 4.63, 13.11], [0.0, 4.63, 16.39], [-2.32, 2.32, 16.39], [-2.36, 2.28, 19.68], [-0.02, 4.58, 19.62], [-0.11, 4.59, 22.84], [-2.4, 2.18, 23.04], [-5.25, 6.04, 38.13], [-4.09, 10.16, 38.14], [-2.03, 7.47, 38.13], [-5.85, 8.4, 38.26], [-4.72, 3.86, 36.46], [-7.09, 7.16, 36.46], [-4.21, 7.98, 36.46], [-3.28, 5.8, 36.65], [-6.9, 4.79, 36.65], [-5.19, 5.97, 34.71], [-4.01, 10.25, 34.72], [-2.1, 7.53, 34.71], [-5.85, 8.39, 34.73], [-4.7, 3.85, 32.99], [-7.07, 7.19, 32.98], [-4.21, 8.01, 32.98], [-3.28, 5.81, 32.99], [-6.89, 4.8, 32.98], [-5.19, 5.97, 31.22], [-4.02, 10.25, 31.22], [-2.09, 7.53, 31.22], [-5.85, 8.4, 31.22], [-4.67, 3.86, 29.41], [-7.07, 7.19, 29.5], [-4.23, 8.0, 29.42], [-3.25, 5.82, 29.52], [-6.88, 4.8, 29.56], [-5.36, 6.02, 27.71], [-4.02, 10.29, 27.69], [-2.04, 7.52, 27.73], [-5.88, 8.4, 27.6], [-4.68, 3.96, 26.08], [-7.1, 7.15, 25.75], [-4.14, 7.98, 26.03], [-3.26, 5.82, 26.49], [-6.9, 4.81, 26.24], [0.93, 4.49, 38.13], [-2.55, 3.98, 38.14], [-0.49, 1.29, 38.13], [0.33, 6.86, 38.26], [1.46, 2.32, 36.46], [-0.91, 5.62, 36.46], [-2.67, 1.8, 36.46], [2.9, 4.26, 36.65], [-0.73, 3.25, 36.65], [0.99, 4.43, 34.71], [-2.46, 4.07, 34.72], [-0.55, 1.36, 34.71], [0.32, 6.85, 34.73], [1.48, 2.31, 32.99], [-0.89, 5.64, 32.98], [-2.67, 1.83, 32.98], [2.9, 4.27, 32.99], [-0.71, 3.25, 32.98], [0.98, 4.43, 31.22], [-2.47, 4.07, 31.22], [-0.55, 1.35, 31.22], [0.33, 6.86, 31.22], [1.44, 2.31, 29.47], [-0.85, 5.64, 29.42], [1.96, 6.42, 29.46], [2.91, 4.26, 29.59], [-0.73, 3.25, 29.59], [1.05, 4.44, 27.62], [-2.35, 3.92, 27.71], [-0.53, 1.45, 27.62], [0.44, 6.83, 27.6], [1.54, 2.4, 25.74], [-0.92, 5.63, 26.01], [-2.59, 1.88, 25.74], [2.94, 4.37, 26.19], [-0.62, 3.29, 26.13], [-6.79, 12.22, 38.13], [-10.27, 11.7, 38.14], [-8.21, 9.01, 38.13], [-12.03, 9.95, 38.26], [-6.27, 10.04, 36.46], [-8.63, 13.34, 36.46], [-10.39, 9.53, 36.46], [-9.46, 7.35, 36.65], [-8.45, 10.97, 36.65], [-6.73, 12.15, 34.71], [-10.19, 11.79, 34.72], [-8.28, 9.08, 34.71], [-12.03, 9.94, 34.73], [-6.24, 10.03, 32.99], [-8.62, 13.37, 32.98], [-10.39, 9.55, 32.98], [-9.46, 7.36, 32.99], [-8.44, 10.98, 32.98], [-6.74, 12.15, 31.22], [-10.2, 11.8, 31.22], [-8.27, 9.07, 31.22], [-12.03, 9.94, 31.22], [-6.26, 10.02, 29.42], [-8.61, 13.4, 29.41], [-10.39, 9.58, 29.43], [-9.46, 7.37, 29.57], [-8.44, 11.0, 29.52], [-11.32, 7.57, 27.71], [-10.31, 11.87, 27.73], [-8.25, 8.9, 27.69], [-12.03, 10.06, 27.61], [-6.27, 10.1, 25.96], [-8.63, 13.33, 26.08], [-10.29, 9.58, 26.04], [-9.44, 7.36, 26.17], [-8.42, 11.0, 26.47]], "largest_force_eV_per_A": 0.02}, "run_times": ["structure search with the learned potential PET-MAD and D3 (168 atoms): 228 s on 16 vCPUs (AMD EPYC).", "r²SCAN+rVV10 potentials and edges of a bulk crystal in our DFT code (2 atoms): 4 s on 16 vCPUs (AMD EPYC).", "HSE06 band edges of a bulk crystal in our DFT code (2 atoms): 5 s on 16 vCPUs (AMD EPYC).", "r²SCAN+rVV10 relaxation of a slab in our DFT code, 5 runs (60 to 168 atoms): 65 to 1,339 s each on 16 vCPUs (Intel Xeon).", "r²SCAN+rVV10 single point of a slab in our DFT code, 5 runs (60 to 168 atoms): 36 to 521 s each on 16 vCPUs (AMD EPYC, Intel Xeon)."]}